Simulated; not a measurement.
{"series": "Adsorption of the hydrides of group 15 on Si(111), with one Cl on each top Si atom", "what_changes": "the element", "about": "These values are gathered from the members' own records, and the series may have further members that aren't given here. A pair of members is compared in the methods that have both. The methods disagree on it if two put it in opposite orders, each by more than any stated margin, and it's otherwise too close to tell if one is within that margin. Signs are counted likewise. A percentage is null where the mean size is within the margin. Agreement between methods doesn't show that they're right.", "quantities": [{"quantity": "adsorption energy, in eV", "methods_and_checks": ["Plane-wave PAW DFT, with one adsorbate in a periodic slab's cell. A learned potential proposed the poses, r²SCAN+rVV10 relaxed the best, and the other functionals took its lowest structure, which they relaxed again on metals and left as it was elsewhere, so another form may be lower in them. Each value is for the lowest structure found in which the adsorbate stays whole, counted from the clean slab and the free adsorbate, and is negative for binding. A member that reacted in every start, or in effect in its lowest structure, is missing. Reactions weren't searched for and no barrier was calculated, so a member with no remark on a lower product may be only metastable too. Members can also differ in their cell, as each one's coverage shows, and unlike surfaces in their slab's thickness and in how fully they're ended."], "members": [{"member": "NH3", "note": "0.9 per nm²; no bond to the surface; its class is unchecked against measurements", "r²SCAN+rVV10": -0.13, "rev-vdW-DF2": -0.12, "RPBE-D3": -0.13, "HSE06-D3": -0.13, "ωB97M-V": -0.13}, {"member": "PH3", "note": "0.9 per nm²; no bond to the surface; its class is unchecked against measurements", "r²SCAN+rVV10": -0.14, "rev-vdW-DF2": -0.13, "RPBE-D3": -0.14, "HSE06-D3": -0.18, "ωB97M-V": -0.16}, {"member": "AsH3", "note": "0.9 per nm²; no bond to the surface; its class is unchecked against measurements", "r²SCAN+rVV10": -0.15, "rev-vdW-DF2": -0.14, "RPBE-D3": -0.16, "HSE06-D3": -0.2, "ωB97M-V": -0.17}], "agreement": {"margin": 0.05, "all methods": {"on_each_member's_sign": {"agree": 3, "disagree": 0}, "on_each_pair's_order": {"agree": 0, "disagree": 0, "too_close_to_tell": 3}}, "rev-vdW-DF2 against r²SCAN+rVV10": {"on_each_member's_sign": {"agree": 3, "disagree": 0}, "on_each_pair's_order": {"agree": 0, "disagree": 0, "too_close_to_tell": 3}, "mean_difference": 0.01, "mean_absolute_difference_as_percent_of_the_mean_size": 7.1, "mean_absolute_difference_in_changes_between_members_as_percent_of_their_mean_size": null}, "RPBE-D3 against r²SCAN+rVV10": {"on_each_member's_sign": {"agree": 3, "disagree": 0}, "on_each_pair's_order": {"agree": 0, "disagree": 0, "too_close_to_tell": 3}, "mean_difference": -0.00333, "mean_absolute_difference_as_percent_of_the_mean_size": 2.4, "mean_absolute_difference_in_changes_between_members_as_percent_of_their_mean_size": null}, "HSE06-D3 against r²SCAN+rVV10": {"on_each_member's_sign": {"agree": 3, "disagree": 0}, "on_each_pair's_order": {"agree": 0, "disagree": 0, "too_close_to_tell": 3}, "mean_difference": -0.03, "mean_absolute_difference_as_percent_of_the_mean_size": 21.4, "mean_absolute_difference_in_changes_between_members_as_percent_of_their_mean_size": null}, "ωB97M-V against r²SCAN+rVV10": {"on_each_member's_sign": {"agree": 3, "disagree": 0}, "on_each_pair's_order": {"agree": 0, "disagree": 0, "too_close_to_tell": 3}, "mean_difference": -0.0133, "mean_absolute_difference_as_percent_of_the_mean_size": 9.5, "mean_absolute_difference_in_changes_between_members_as_percent_of_their_mean_size": null}}}]}